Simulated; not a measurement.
{"series": "Core-level shifts of the host's atoms around a guest on a site of Ga next to Sn on a site of Ga in zinc-blende GaAs", "what_changes": "the guest and the charge, and with them at times the shape or the kind of site", "about": "These values are gathered from the members' own records, and the series may have further members that aren't given here. A pair of members is compared in the methods that have both. The methods disagree on it if two put it in opposite orders, each by more than any stated margin, and it's otherwise too close to tell if one is within that margin. Signs are counted likewise. A percentage is null where the mean size is within the margin. Agreement between methods doesn't show that they're right.", "quantities": [{"quantity": "the As 3d shift of any As that is bonded to H, or else of the defect's own As, or else of the one whose bonds it changes most, or if our count of bonds finds none, of the one within 5.5 Å that has the largest initial-state shift, against its own site in the perfect crystal (or, if it's on none, the mean of the sites), in eV", "methods_and_checks": ["Each is a ΔSCF shift in VASP, with a whole core hole, on r²SCAN's structure in a cell of 216 sites, and is positive for a higher binding energy. A small v is a vacancy. This method missed its lab check: r²SCAN's shifts of hosts' atoms were a mean 56% off those measured for the same bonds at surfaces, at interfaces and in films, mostly too large at charged defects and too small at neutral ones, and its shifts of guests were 89% off. That of Si–H in silicon had the wrong sign, and no metal's line was checked. This PAW file for As freezes the shallow 3d shell that holds the hole, which can put its shifts off, above all beside O or F. With one k-point, atoms that should be alike beside a deep defect in silicon can differ in their places and shifts, and the most shifted of them is the one given. This host's narrow gap probably gives it the same error."], "members": [{"member": "B_Ga–Sn_Ga(+1)", "note": "The As is on or near a site of its own, 2.2 Å from the nearest part of the defect, and has 1 B at 2.17 Å, 2 Ga at 2.51 Å and 1 Sn at 2.63 Å.", "r²SCAN": 0.68, "HSE06": 0.7, "PBEsol": 0.63}, {"member": "Be_Ga–Sn_Ga(0)", "note": "The As is on or near a site of its own, 2.3 Å from the nearest part of the defect, and has 1 Be at 2.30 Å, 2 Ga at 2.46 Å and 1 Sn at 2.60 Å. Another As's initial-state shift in r²SCAN is the other way, -0.30 eV against this one's +0.07.", "r²SCAN": 0.06, "HSE06": 0.07, "PBEsol": 0.06}, {"member": "Cu_Ga–Sn_Ga(-1)", "note": "The As is on or near a site of its own, 2.3 Å from the nearest part of the defect, and has 1 Cu at 2.35 Å, 2 Ga at 2.44 Å and 1 Sn at 2.58 Å.", "r²SCAN": -0.37, "HSE06": -0.38, "PBEsol": -0.33}, {"member": "Mg_Ga–Sn_Ga(0)", "note": "The As is on or near a site of its own, 2.6 Å from the nearest part of the defect, and has 2 Ga at 2.43 Å, 1 Mg at 2.55 Å and 1 Sn at 2.57 Å. Another As's initial-state shift in r²SCAN is the other way, +0.31 eV against this one's -0.17.", "r²SCAN": -0.13, "HSE06": -0.13, "PBEsol": -0.13}], "agreement": {"margin": 0.1, "all methods": {"on_each_member's_sign": {"agree": 3, "disagree": 0, "too_close_to_tell": 1}, "on_each_pair's_order": {"agree": 6, "disagree": 0}}, "HSE06 against r²SCAN": {"on_each_member's_sign": {"agree": 3, "disagree": 0, "too_close_to_tell": 1}, "on_each_pair's_order": {"agree": 6, "disagree": 0}, "mean_difference": 0.005, "mean_absolute_difference_as_percent_of_the_mean_size": 3.2, "mean_absolute_difference_in_changes_between_members_as_percent_of_their_mean_size": 3.0}, "PBEsol against r²SCAN": {"on_each_member's_sign": {"agree": 3, "disagree": 0, "too_close_to_tell": 1}, "on_each_pair's_order": {"agree": 6, "disagree": 0}, "mean_difference": -0.0025, "mean_absolute_difference_as_percent_of_the_mean_size": 7.3, "mean_absolute_difference_in_changes_between_members_as_percent_of_their_mean_size": 8.1}}}]}